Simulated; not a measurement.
{"formula": "La2YB10O19", "space_group": "C2", "property": "dielectric response", "method": {"name": "PBEsol perturbation theory, at 0 K, in its magnetic order", "program": "dft", "known_error": "In our tests of PBEsol on magnetic insulators, nearly all with a U, the electronic permittivity was typically 17% above the measured one (17 crystals, whose mean errors ran from 5 to 40%), and the static one typically 15% off, mostly too high, and at worst by about 43% (19, many measured at room temperature)."}, "notes": ["HSE06, or a U, can also open a gap in a crystal that is really a metal, and an insulator's response then doesn't apply to it.", "The indices and the reflectance, at normal incidence, hold well below the gap and above the vibrations, and the polarisability is by Clausius and Mossotti's relation. A single permittivity is a mean over directions, and the single index and the reflectance follow from the mean electronic permittivity. The principal indices are listed lowest first, and the birefringence is their spread.", "Tensors have x along a and y in the plane of a and b, and a Born tensor is that of the atom at its site's listed position, with a row for each direction of the field. An element's sites are numbered in the structure's order.", "The listed frequencies are harmonic, at Γ and transverse, with each degenerate set given once. Stability away from Γ wasn't calculated.", "The static permittivity is for a cell that keeps its shape, so it leaves out any part from a piezoelectric strain.", "The remaining notes are on the crystal's structure and ground state.", "Without a U, r²SCAN can turn an insulating oxide or halide with moments into a metal.", "r²SCAN can give a metal moments that are too large, or that the real one lacks, and can choose the wrong order."], "caution": "Some of these results are doubtful; see the notes after them.", "structure": {"cell": {"a": 11.077, "b": 6.58, "c": 9.152, "beta": 91.1}, "sites": [["La", "4c", 0.1613, 0, 0.6399], ["Y", "2a", 0, 0.178, 0], ["B", "4c", 0.0407, 0.679, 0.3337], ["B", "4c", 0.068, 0.3107, 0.3753], ["B", "4c", 0.1121, 0.4412, 0.7715], ["B", "4c", 0.1768, 0.9937, 0.2934], ["B", "4c", 0.2376, 0.9883, 0.0284], ["O", "2b", 0, 0.2393, 0.5], ["O", "4c", 0.013, 0.2916, 0.7556], ["O", "4c", 0.0737, 0.8781, 0.3601], ["O", "4c", 0.0698, 0.6467, 0.7281], ["O", "4c", 0.1104, 0.5244, 0.3865], ["O", "4c", 0.1537, 0.0229, 0.1377], ["O", "4c", 0.1453, 0.4393, 0.9295], ["O", "4c", 0.1787, 0.1905, 0.3683], ["O", "4c", 0.1955, 0.014, 0.8921], ["O", "4c", 0.2133, 0.3803, 0.6823]], "relaxed_in": "r²SCAN", "starting_structure": "a guess, made by putting other elements into another crystal's structure, and relaxing or resizing it with learned potentials"}, "values": {"static_permittivity": 9.33, "electronic_permittivity": 3.43, "ionic_permittivity": 5.9, "refractive_index": 1.85, "principal_refractive_indices": [1.813, 1.863, 1.88], "birefringence": 0.067, "reflectance_below_the_gap": 0.089, "electronic_polarisability_Å3_per_formula_unit": 34.6, "static_permittivity_tensor": [[9.23, 0, -0.49], [0, 9.22, 0], [-0.49, 0, 9.54]], "electronic_permittivity_tensor": [[3.5, 0, 0.03], [0, 3.29, 0], [0.03, 0, 3.5]], "born_charges_e": [{"site": "La", "mean": 4.25, "tensor": [[4.31, 0.03, 0.27], [0.09, 4.19, 0.12], [0.12, 0.21, 4.23]]}, {"site": "Y", "mean": 3.74, "tensor": [[3.98, 0, -0.31], [0, 2.99, 0], [-0.27, 0, 4.25]]}, {"site": "B1", "mean": 2.02, "tensor": [[1.98, -0.08, 0.36], [-0.03, 2.44, 0.14], [0.1, 0.13, 1.63]]}, {"site": "B2", "mean": 2.42, "tensor": [[2.41, 0.05, 0.14], [0.17, 2.54, -0.19], [0.15, -0.07, 2.3]]}, {"site": "B3", "mean": 2.46, "tensor": [[2.41, -0.3, 0.23], [-0.17, 2.5, -0.19], [0.29, -0.58, 2.46]]}, {"site": "B4", "mean": 2.6, "tensor": [[2.56, -0.13, -0.28], [-0.16, 2.46, -0.03], [-0.25, 0.05, 2.79]]}, {"site": "B5", "mean": 2.2, "tensor": [[2.7, -0.45, 0.35], [-0.66, 0.82, -0.32], [0.54, -0.26, 3.08]]}, {"site": "O1", "mean": -1.92, "tensor": [[-1.96, 0, 0.3], [0, -1.59, 0], [0.39, 0, -2.21]]}, {"site": "O2", "mean": -1.89, "tensor": [[-1.81, -0.22, -0.38], [-0.24, -1.62, 0.07], [-0.36, 0.2, -2.23]]}, {"site": "O3", "mean": -1.93, "tensor": [[-2.03, -0.66, 0.2], [-0.71, -2.27, 0.2], [0.38, 0.27, -1.49]]}, {"site": "O4", "mean": -1.85, "tensor": [[-1.65, 0.35, -0.71], [0.26, -2.19, 0.54], [-0.63, 0.71, -1.72]]}, {"site": "O5", "mean": -1.91, "tensor": [[-2.41, 0.29, 0.13], [0.4, -2.35, -0.17], [0.17, -0.21, -0.95]]}, {"site": "O6", "mean": -1.8, "tensor": [[-1.69, 0.41, 0.1], [0.42, -0.9, 0.26], [0.12, 0.25, -2.82]]}, {"site": "O7", "mean": -1.78, "tensor": [[-2.25, -0.49, -0.45], [-0.6, -1.07, -0.02], [-0.63, 0.05, -2.03]]}, {"site": "O8", "mean": -1.84, "tensor": [[-1.74, 0.21, 0.09], [0.15, -2.35, -0.14], [0.09, -0.26, -1.44]]}, {"site": "O9", "mean": -2.01, "tensor": [[-1.51, 0.33, -0.28], [0.39, -1.03, 0.09], [-0.37, 0.04, -3.47]]}, {"site": "O10", "mean": -1.84, "tensor": [[-2.3, -0.35, 0.24], [-0.35, -1.86, -0.27], [0.21, -0.19, -1.36]]}], "infrared_active_frequencies_cm-1": [95, 98, 113, 120, 126, 141, 141, 155, 163, 166, 173, 184, 198, 198, 206, 207, 225, 237, 242, 249, 260, 269, 298, 309, 317, 365, 368, 374, 377, 385, 391, 410, 411, 428, 432, 467, 474, 500, 500, 515, 527, 533, 551, 573, 584, 590, 596, 602, 612, 637, 641, 648, 655, 664, 683, 714, 725, 728, 747, 766, 793, 814, 816, 830, 831, 858, 870, 896, 909, 911, 928, 934, 947, 968, 973, 984, 995, 1020, 1056, 1061, 1066, 1068, 1102, 1103, 1107, 1157, 1158, 1223, 1226, 1245, 1251, 1376, 1411], "permittivity_that_each_adds": [0.02, 0.07, 0.03, 0.28, 0.14, 0.17, 0.2, 0.3, 0.34, 0.0, 0.4, 0.77, 0.12, 0.47, 0.09, 0.05, 0.37, 0.0, 0.32, 0.0, 0.02, 0.01, 0.01, 0.02, 0.0, 0.0, 0.03, 0.0, 0.01, 0.0, 0.01, 0.0, 0.0, 0.0, 0.0, 0.0, 0.01, 0.05, 0.0, 0.0, 0.0, 0.0, 0.04, 0.0, 0.0, 0.01, 0.01, 0.01, 0.02, 0.03, 0.01, 0.01, 0.04, 0.01, 0.0, 0.0, 0.01, 0.0, 0.08, 0.0, 0.0, 0.0, 0.0, 0.02, 0.0, 0.02, 0.17, 0.0, 0.1, 0.05, 0.02, 0.01, 0.23, 0.17, 0.0, 0.03, 0.0, 0.1, 0.02, 0.03, 0.0, 0.02, 0.0, 0.01, 0.05, 0.0, 0.04, 0.02, 0.02, 0.01, 0.05, 0.01, 0.07], "other_optical_frequencies_cm-1": [], "highest_polar_longitudinal_frequency_cm-1": 1472}, "ground_state": {"method": "r²SCAN", "program": "dft", "energy_above_hull_meV_per_atom": 66, "magnetic_order": "ferromagnetic", "kind_of_order_is_decided_in_this_method": false}, "notes_on_the_results": {"notes": ["In r²SCAN the gap is under 0.3 eV, so the crystal was relaxed again in PBEsol. These results are for that crystal, and the structure that is given is the one from which it began. The new cell is 2.8% smaller, and its gap on the k-mesh is 1.08 eV.", "Of the 5.90 that the ions add to the mean permittivity, 0.77 comes from the vibration at 184 cm⁻¹ (kinetic energy 60% O and 22% La). The lowest vibration that adds 0.1 or more is at 120 cm⁻¹ (41% La, 36% O and 14% Y), and adds 0.28. The polar vibrations' mean frequency, weighted by what each adds and taken over inverse squares, is 200 cm⁻¹. That leaves out those under 113 cm⁻¹, which together add only 0.09.", "The lowest optical vibration's kinetic energy is 76% La and 17% O, and the highest one's 74% B and 26% O.", "The crystal has no gap in r²SCAN, and a separate run found one of 0.36 eV in HSE06.", "With so narrow a gap the electronic permittivity can be far off.", "The remaining notes are on the crystal's structure and ground state.", "The magnetic order is undecided, since the lowest states are too close to rank with confidence.", "The ground state's Fermi level lies about 0.3 eV above a gap of about 5.8 eV, with 1 electron between them for every 32 atoms. A functional without exact exchange, or a high symmetry, can spread out a carrier that the real crystal traps."]}, "run_times": {"this_property": ["PBEsol single point (32 atoms, 36 k-points, spin-polarised): 30 s on 4 vCPUs (AMD EPYC).", "PBEsol single point (32 atoms, 120 k-points, spin-polarised): 24 s on 16 vCPUs (AMD EPYC).", "PBEsol relaxation, 2 runs (32 atoms, 120 k-points, spin-polarised, 14 steps): 99 s to 2.0 min each on 16 vCPUs (AMD EPYC).", "PBEsol single point with band energies, 2 runs (32 atoms, 120 k-points, spin-polarised): 33 s (bands at 21 k-points) and 45 s (bands at 74 k-points) on 16 vCPUs (AMD EPYC).", "PBEsol DFPT Γ-point phonons, permittivity and Born charges with their ground state (32 atoms, 48 k-points, further k-points of its own for the field's response, spin-polarised): 3.2 min on 16 vCPUs (AMD EPYC).", "Together these used 2.3 vCPU-hours."]}}